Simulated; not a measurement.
{"subject": "Diffusion of H as an interstitial, at charge -1, along the Σ7 (321)[-111] symmetric tilt boundary of Si (diamond)", "series": ["Interstitials diffusing along the Σ7 (321)[-111] symmetric tilt boundary of Si (diamond), in which the moving element or its charge changes", "Diffusion of H as an interstitial, at charge -1, along grain boundaries of Si (diamond), in which the boundary changes"], "method": "Plane-wave PAW r²SCAN, at a cutoff of 510 eV, with no spin–orbit coupling, zero-point energy, tunnelling or entropy. The periodic cell has 252 sites and one defect, 12.2 Å from its images. Its size is fixed, as are the atoms at its second boundary, 15.3 Å away. The perfect crystal's cell has 216 sites, and meshes that are about as dense. A learned potential proposed the defect's forms and the hops between them, some of several atoms at once, within about 4.5 Å of the boundary. An optimiser of ours then relaxed on r²SCAN's forces the forms that might be lowest, and the forms and saddles of the lowest routes, aiming at 0.03 eV/Å, on 3 k-points and with a Gaussian smearing of 0.01 eV. Those runs had no spin. Each relaxed hop was traced from end to end, in steps that move no atom by more than about 0.7 Å, so a short one may have no points but its ends and its top. No frequencies were calculated. Each energy is a single point on 3 k-points, with a search for lower electronic states, extrapolated from a smearing of 0.01 eV. In the hybrids that search is the program's lighter one. The other methods are such single points on r²SCAN's deciding structures, on 3 k-points, scaled to their own volume of Si: HSE06 (480 eV, lengths × 0.999), DD-PBE0 (480 eV, lengths × 1.0024) and PBEsol (480 eV, lengths × 0.9978). Lengths, charges and moments are r²SCAN's. DD-PBE0 is a dielectric-dependent hybrid, whose share of exact exchange, 0.085, is one over r²SCAN's electronic permittivity of the host. The cell's charge is fixed, on a uniform background, with no correction for its images. Levels are means over the k-points, counted from the perfect crystal's valence edge. One with little share near the defect is the host's. The cell's charge bends the bands, and so shifts them by tenths of an eV or more. A route is a chain of hops that carries H on without end, at least partly along the named direction, and its migration barrier is its highest point over that defect's lowest form. Each migration barrier counts from the lowest state in its own cell, so where the boundary binds the mover it can have a higher one than the crystal and still carry more.", "known_errors": "In random cases with a gap, a second search, twice as hard and on another potential, changed the easiest direction's value by 0.14 eV on average (10% of the mean value), and by over 0.1 eV in 2 of 12, and the other direction's by 0.05 eV on average (3% of the mean value), and by over 0.1 eV in 1 of 10. In tests, mostly of metals' grain boundaries, a new search in a cell of about twice the area changed the easiest direction's value by 0.15 eV on average (8% of the mean value), and by over 0.1 eV in 7 of 12, and the other direction's by 0.13 eV on average (6% of the mean value), and by over 0.1 eV in 3 of 11. One ordered boundary or interface at 0 K isn't a real one, which is more disordered and has many routes.", "lab_check": "Too few measurements could be compared to pass or fail our migration barriers in semiconductors. The mean error of r²SCAN was 1.39 eV for 5 activation energies of guests in polycrystalline Si, two of them of one guest (51% of their size, with 4 of ours too low). A dopant's measured one includes the cost of forming the defect that carries it, which a migration barrier doesn't. Counted instead from the dopant on its site, as we did only afterwards, As's two values are 30 and 33% too low.", "clean_boundary": {"method": "r²SCAN", "crystal": "diamond", "sigma": 7, "disorientation_deg": 38.21, "energy_J_m2": 0.729, "excess_volume_A": 0.06, "work_of_separation_J_m2": 2.62, "roomiest_hole_radius_A": 2.76, "roomiest_hole_radius_in_the_bulk_A": 2.36, "repeat_in_coincidence_cells": 1, "found_by": "A search of 673 trials on interatomic potentials, ranked by the learned PET-MAD, varied the grains' slide, the boundary's number of atoms and its repeat, at the crystal's composition. r²SCAN relaxed the lowest candidates, and this is the lowest of those that ended soundly, or the simplest that ties with it."}, "gap_of_the_perfect_crystal_eV": {"r²SCAN": 0.77, "HSE06": 1.14, "DD-PBE0": 0.99, "PBEsol": 0.47}, "in_the_perfect_crystal": [{"defect": "H as an interstitial", "searched": {"PET-MAD": {"starts": 51, "forms": 2, "paths": 15}, "r²SCAN": {"forms": 2, "paths": 2}}, "forms": [{"form": "A", "H": {"neighbours_A": {"Si": [1.7]}, "next_atom_beyond_those_A": 2.48, "Voronoi_volume_A3": 13.9, "Bader_charge_e": -0.56}, "levels": {"r²SCAN": {"highest_filled": {"eV": 0.11, "share_near_the_defect": 0.4}, "lowest_empty": {"eV": 0.98, "share_near_the_defect": 0.03}}, "HSE06": {"highest_filled": {"eV": 0.19, "share_near_the_defect": 0.42}, "lowest_empty": {"eV": 1.35, "share_near_the_defect": 0.03}}}, "over_the_lowest_form_eV": {"r²SCAN": 0.0}}], "main_hops": [{"hop": 1, "between_forms": ["A", "A"], "atoms_that_move_A": [["H", 0.55]], "H_at_the_top": {"neighbours_A": {"Si": [2.02, 2.03]}, "next_atom_beyond_those_A": 2.52, "Voronoi_volume_A3": 13.9, "Bader_charge_e": -0.43}, "levels": {"r²SCAN": {"highest_filled": {"eV": 0.02, "share_near_the_defect": 0.43}, "lowest_empty": {"eV": 0.98, "share_near_the_defect": 0.03}}}, "top_over_its_two_ends_eV": {"r²SCAN": [0.06, 0.06]}, "top_over_the_lowest_form_eV": {"r²SCAN": 0.06}}, {"hop": 2, "between_forms": ["A", "A"], "atoms_that_move_A": [["H", 3.03]], "H_at_the_top": {"neighbours_A": {"Si": [2.21, 2.23, 2.24, 2.25, 2.27, 2.28]}, "next_atom_beyond_those_A": 3.5, "Voronoi_volume_A3": 14.4, "Bader_charge_e": -0.37}, "levels": {"r²SCAN": {"highest_filled": {"eV": 0.4, "share_near_the_defect": 0.5}, "lowest_empty": {"eV": 0.98, "share_near_the_defect": 0.06}}, "HSE06": {"highest_filled": {"eV": 0.53, "share_near_the_defect": 0.52}, "lowest_empty": {"eV": 1.35, "share_near_the_defect": 0.05}}}, "top_over_its_two_ends_eV": {"r²SCAN": [0.42, 0.42]}, "top_over_the_lowest_form_eV": {"r²SCAN": 0.42}}], "lowest_route_in_any_direction": {"hops_in_a_repeat": 4, "repeat_A": 3.85, "highest_hop": 2, "migration_barrier_eV": {"r²SCAN": 0.42, "HSE06": 0.46, "DD-PBE0": 0.42, "PBEsol": 0.34}}}], "at_the_boundary": [{"defect": "H as an interstitial", "searched": {"PET-MAD": {"starts": 224, "forms": 82, "paths": 345}, "r²SCAN": {"forms": 33, "paths": 3, "further_tops_looked_at": 85}}, "forms": [{"form": "A", "H": {"height_A": 1.81, "neighbours_A": {"Si": [1.5]}, "next_atom_beyond_those_A": 2.31, "Voronoi_volume_A3": 17.3}, "host_atoms_well_off_their_sites": 1, "levels": {"r²SCAN": {"highest_filled": {"eV": 0.44, "share_near_the_defect": 0.31}, "lowest_empty": {"eV": 1.03, "share_near_the_defect": 0.01}}, "HSE06": {"highest_filled": {"eV": 0.55, "share_near_the_defect": 0.32}, "lowest_empty": {"eV": 1.4, "share_near_the_defect": 0.01}}}, "over_the_lowest_form_eV": {"r²SCAN": 0.0}}, {"form": "B", "H": {"height_A": 0.31, "neighbours_A": {"Si": [1.55]}, "next_atom_beyond_those_A": 2.66, "Voronoi_volume_A3": 19.0}, "levels": {"r²SCAN": {"highest_filled": {"eV": 0.21, "share_near_the_defect": 0.38}, "lowest_empty": {"eV": 1.04, "share_near_the_defect": 0.01}}}, "over_the_lowest_form_eV": {"r²SCAN": 0.07}}, {"form": "C", "H": {"height_A": 0.42, "neighbours_A": {"Si": [1.49]}, "next_atom_beyond_those_A": 2.47, "Voronoi_volume_A3": 21.4}, "levels": {"r²SCAN": {"highest_filled": {"eV": 0.41, "share_near_the_defect": 0.43}, "lowest_empty": {"eV": 1.03, "share_near_the_defect": 0.01}}}, "over_the_lowest_form_eV": {"r²SCAN": 0.13}}, {"form": "D", "H": {"height_A": 0.43, "neighbours_A": {"Si": [1.6]}, "next_atom_beyond_those_A": 2.62, "Voronoi_volume_A3": 17.0}, "levels": {"r²SCAN": {"highest_filled": {"eV": 0.44, "share_near_the_defect": 0.33}, "lowest_empty": {"eV": 1.04, "share_near_the_defect": 0.01}}}, "over_the_lowest_form_eV": {"r²SCAN": 0.56}}, {"form": "E", "H": {"height_A": 0.14, "neighbours_A": {"Si": [1.58]}, "next_atom_beyond_those_A": 2.29, "Voronoi_volume_A3": 14.3}, "levels": {"r²SCAN": {"highest_filled": {"eV": 0.24, "share_near_the_defect": 0.44}, "lowest_empty": {"eV": 1.03, "share_near_the_defect": 0.01}}}, "over_the_lowest_form_eV": {"r²SCAN": 0.6}}], "main_hops": [{"hop": 1, "between_forms": ["C", "E"], "atoms_that_move_A": [["H", 2.88]], "H_at_the_top": {"height_A": 0.15, "neighbours_A": {"Si": [1.57]}, "next_atom_beyond_those_A": 2.28, "Voronoi_volume_A3": 14.5}, "levels": {"r²SCAN": {"highest_filled": {"eV": 0.25, "share_near_the_defect": 0.51}, "lowest_empty": {"eV": 1.03, "share_near_the_defect": 0.02}}}, "top_over_its_two_ends_eV": {"r²SCAN": [0.48, 0.0]}, "top_over_the_lowest_form_eV": {"r²SCAN": 0.61}}, {"hop": 2, "between_forms": ["C", "D"], "atoms_that_move_A": [["H", 1.78]], "H_at_the_top": {"height_A": 0.53, "neighbours_A": {"Si": [1.81, 2.05]}, "next_atom_beyond_those_A": 2.64, "Voronoi_volume_A3": 16.7}, "levels": {"r²SCAN": {"highest_filled": {"eV": 0.27, "share_near_the_defect": 0.39}, "lowest_empty": {"eV": 1.04, "share_near_the_defect": 0.02}}}, "top_over_its_two_ends_eV": {"r²SCAN": [0.5, 0.07]}, "top_over_the_lowest_form_eV": {"r²SCAN": 0.63}}, {"hop": 3, "between_forms": ["E", "D"], "atoms_that_move_A": [["H", 3.05]], "H_at_the_top": {"height_A": 0.04, "neighbours_A": {"Si": [1.66]}, "next_atom_beyond_those_A": 2.37, "Voronoi_volume_A3": 15.6}, "levels": {"r²SCAN": {"highest_filled": {"eV": 0.58, "share_near_the_defect": 0.58}, "lowest_empty": {"eV": 1.05, "share_near_the_defect": 0.03}}, "HSE06": {"highest_filled": {"eV": 0.74, "share_near_the_defect": 0.6}, "lowest_empty": {"eV": 1.42, "share_near_the_defect": 0.02}}}, "top_over_its_two_ends_eV": {"r²SCAN": [0.38, 0.42]}, "top_over_the_lowest_form_eV": {"r²SCAN": 0.98}}], "lowest_route_along_[-111]": {"hops_in_a_repeat": 3, "repeat_A": {"[-111]": 3.14, "[1-45]": 5.88}, "highest_hop": 3, "migration_barrier_eV": {"r²SCAN": 0.98, "HSE06": 1.0, "DD-PBE0": 0.92, "PBEsol": 0.77}}, "lowest_route_along_[1-45]": {"hops_in_a_repeat": 3, "repeat_A": {"[-111]": 3.14, "[1-45]": 5.88}, "highest_hop": 3, "migration_barrier_eV": {"r²SCAN": 0.98, "HSE06": 1.0, "DD-PBE0": 0.92, "PBEsol": 0.77}}}], "result": {"in the perfect crystal": {"migration_barrier_eV": {"r²SCAN": 0.42, "HSE06": 0.46, "DD-PBE0": 0.42, "PBEsol": 0.34}}, "along [-111]": {"migration_barrier_eV": {"r²SCAN": 0.98, "HSE06": 1.0, "DD-PBE0": 0.92, "PBEsol": 0.77}}, "along [1-45]": {"migration_barrier_eV": {"r²SCAN": 0.98, "HSE06": 1.0, "DD-PBE0": 0.92, "PBEsol": 0.77}}, "easiest_direction_less_the_perfect_crystal_eV": {"r²SCAN": 0.56, "HSE06": 0.54, "DD-PBE0": 0.5, "PBEsol": 0.42}, "agreement": "The methods agree on the sign. In r²SCAN, HSE06, DD-PBE0 and PBEsol the migration barrier is higher along the boundary. They span 0.14 eV, or 25% of the largest. A charged cell gives no segregation energy, so this doesn't say whether the boundary carries more or less than the crystal. A barrier can be higher only because the defect is bound.", "log10_rates": {"about": "The common logarithm of (kT/h) exp(−E/kT), per second, with that migration barrier as E. The prefactor is assumed, and entropies and correlation are left out, so it may be off by a few powers of ten. It's for a defect that is already there.", "at_400_C": {"easiest direction": {"r²SCAN": 5.8, "HSE06": 5.7, "DD-PBE0": 6.3, "PBEsol": 7.4, "spread": 1.7}, "perfect crystal": {"r²SCAN": 10.0, "HSE06": 9.7, "DD-PBE0": 10.0, "PBEsol": 10.6, "spread": 0.9}}, "at_1000_C": {"easiest direction": {"r²SCAN": 9.5, "HSE06": 9.5, "DD-PBE0": 9.8, "PBEsol": 10.4, "spread": 0.9}, "perfect crystal": {"r²SCAN": 11.8, "HSE06": 11.6, "DD-PBE0": 11.8, "PBEsol": 12.1, "spread": 0.5}}}}, "structures": {"of": "H as an interstitial, at the boundary, relaxed in r²SCAN", "cell_A": [[12.5729, -5.8805, 0.0], [3.1432, 11.7609, 0.0], [0.0, 0.0, 30.6674]], "boundary_at_z_A": 15.33, "symbols": "Si Si Si Si Si Si Si Si Si Si Si Si Si Si Si Si Si Si Si Si Si Si Si Si Si Si Si Si Si Si Si Si Si Si Si Si Si Si Si Si Si Si Si Si Si Si Si Si Si Si Si Si Si Si Si Si Si Si Si Si Si Si Si Si Si Si Si Si Si Si Si Si Si Si Si Si Si Si Si Si Si Si Si Si Si Si Si Si Si Si Si Si Si Si Si Si Si Si Si Si Si Si Si Si Si Si Si Si Si Si Si Si Si Si Si Si Si Si Si Si Si Si Si Si Si Si Si Si Si Si Si Si Si Si Si Si Si Si Si Si Si Si Si Si Si Si Si Si Si Si Si Si Si Si Si Si Si Si Si Si Si Si Si Si Si Si Si Si Si Si Si Si Si Si Si Si Si Si Si Si Si Si Si Si Si Si Si Si Si Si Si Si Si Si Si Si Si Si Si Si Si Si Si Si Si Si Si Si Si Si Si Si Si Si Si Si Si Si Si Si Si Si Si Si Si Si Si Si Si Si Si Si Si Si Si Si Si Si Si Si Si Si Si Si Si Si Si Si Si Si Si Si H", "lowest_form_A": [[3.54, 4.11, 0.16], [2.74, 6.13, 0.96], [0.42, 6.31, 1.09], [0.44, 2.55, 1.24], [-0.37, 8.4, 1.69], [2.58, 3.0, 29.02], [0.3, 2.9, 29.39], [0.38, 6.83, 29.52], [2.65, 7.54, 29.79], [2.7, 9.84, 30.5], [12.96, 4.11, 0.16], [12.17, 6.13, 0.96], [9.85, 6.31, 1.09], [9.87, 2.55, 1.24], [9.06, 8.4, 1.69], [12.01, 3.0, 29.02], [9.72, 2.9, 29.39], [9.81, 6.83, 29.52], [12.08, 7.54, 29.79], [12.13, 9.84, 30.5], [9.82, 9.99, 0.16], [9.02, 12.01, 0.96], [6.7, 12.19, 1.09], [6.73, 8.43, 1.24], [5.92, 14.28, 1.69], [8.86, 8.88, 29.02], [6.58, 8.78, 29.39], [6.67, 12.71, 29.52], [8.94, 13.42, 29.79], [8.99, 15.72, 30.5], [3.51, 10.39, 2.04], [-0.45, 4.5, 2.21], [-0.31, 0.81, 2.73], [3.65, 6.7, 2.99], [2.77, 8.8, 3.62], [0.42, 8.83, 3.81], [0.42, 5.0, 4.37], [2.79, 5.06, 4.45], [0.45, 1.23, 4.99], [-0.36, 7.09, 5.16], [3.58, 9.24, 5.79], [-0.34, 3.32, 5.81], [2.8, 11.34, 6.5], [3.58, 5.47, 6.6], [2.79, 7.58, 7.28], [0.43, 7.54, 7.33], [0.45, 3.75, 7.99], [2.8, 3.78, 8.04], [-2.7, 5.85, 8.73], [-0.34, 5.84, 8.76], [-0.34, 2.07, 9.43], [3.57, 8.02, 9.44], [3.58, 4.22, 10.22], [2.77, 10.11, 10.19], [2.82, 6.37, 10.93], [0.46, 6.26, 10.94], [-0.27, 8.39, 11.62], [0.44, 2.47, 11.6], [-0.38, 4.55, 12.34], [3.56, 10.5, 12.38], [3.62, 6.86, 13.11], [-0.33, 0.86, 13.14], [0.74, 8.76, 13.71], [3.1, 8.98, 14.16], [2.8, 4.96, 14.18], [0.52, 4.22, 14.45], [0.45, 1.91, 15.14], [-0.34, 7.68, 15.47], [0.4, 5.63, 16.28], [2.71, 5.42, 16.44], [2.65, 9.22, 16.62], [3.5, 3.31, 17.0], [-0.36, 1.36, 17.36], [3.55, 7.24, 17.56], [3.45, 10.95, 18.09], [-0.52, 5.05, 18.31], [0.37, 2.95, 18.94], [2.72, 2.91, 19.13], [2.7, 6.75, 19.72], [0.33, 6.69, 19.78], [2.69, 10.53, 20.34], [3.49, 4.66, 20.49], [-0.44, 2.52, 21.11], [3.48, 8.44, 21.14], [0.34, 0.43, 21.85], [-0.44, 6.28, 21.94], [0.35, 4.17, 22.6], [2.71, 4.22, 22.66], [2.7, 8.02, 23.32], [0.35, 7.99, 23.35], [5.85, 5.92, 24.06], [3.49, 5.93, 24.08], [3.5, 9.7, 24.76], [-0.43, 3.75, 24.78], [-0.43, 7.56, 25.54], [0.36, 1.68, 25.59], [0.34, 5.42, 26.24], [2.7, 5.52, 26.26], [3.5, 3.42, 26.92], [2.73, 9.3, 26.94], [3.55, 7.22, 27.68], [-0.41, 1.27, 27.82], [-0.45, 4.96, 28.42], [3.48, 10.9, 28.51], [12.94, 10.39, 2.04], [8.98, 4.5, 2.21], [9.12, 0.8, 2.74], [13.08, 6.7, 2.99], [12.2, 8.8, 3.62], [9.85, 8.83, 3.81], [9.85, 5.0, 4.37], [12.22, 5.06, 4.45], [9.87, 1.23, 5.0], [9.07, 7.1, 5.16], [13.01, 9.24, 5.79], [9.08, 3.31, 5.8], [12.22, 11.33, 6.52], [13.01, 5.48, 6.6], [12.22, 7.59, 7.28], [9.86, 7.54, 7.33], [9.86, 3.74, 7.98], [12.22, 3.78, 8.02], [6.72, 5.86, 8.73], [9.08, 5.83, 8.75], [9.1, 2.07, 9.43], [13.01, 8.02, 9.45], [13.01, 4.22, 10.18], [12.22, 10.09, 10.25], [12.24, 6.35, 10.9], [9.88, 6.26, 10.93], [9.07, 8.36, 11.57], [9.95, 2.51, 11.57], [9.06, 4.54, 12.34], [13.01, 10.5, 12.48], [13.02, 6.8, 13.09], [9.25, 0.92, 13.13], [9.95, 8.8, 13.67], [12.25, 8.86, 14.05], [12.25, 4.9, 14.18], [9.96, 4.23, 14.45], [9.92, 1.93, 15.16], [8.97, 7.7, 15.48], [9.81, 5.66, 16.25], [12.13, 5.45, 16.42], [12.12, 9.2, 16.56], [12.9, 3.36, 17.06], [9.01, 1.34, 17.33], [13.02, 7.25, 17.53], [12.87, 10.95, 18.06], [8.92, 5.05, 18.29], [9.75, 2.94, 18.93], [12.1, 2.91, 19.16], [12.15, 6.76, 19.69], [9.78, 6.7, 19.75], [12.12, 10.53, 20.32], [12.91, 4.66, 20.48], [8.97, 2.52, 21.11], [12.92, 8.45, 21.13], [9.77, 0.43, 21.84], [8.99, 6.29, 21.92], [9.78, 4.18, 22.6], [12.14, 4.23, 22.66], [12.13, 8.02, 23.32], [9.78, 7.99, 23.35], [15.28, 5.92, 24.06], [12.92, 5.94, 24.09], [12.93, 9.7, 24.76], [9.0, 3.75, 24.77], [9.0, 7.56, 25.53], [9.8, 1.68, 25.58], [9.77, 5.41, 26.23], [12.12, 5.52, 26.26], [12.93, 3.42, 26.92], [12.16, 9.3, 26.94], [12.98, 7.22, 27.68], [9.02, 1.27, 27.82], [8.98, 4.96, 28.42], [12.91, 10.9, 28.51], [9.8, 16.27, 2.04], [5.84, 10.38, 2.22], [5.97, 6.69, 2.74], [9.93, 12.59, 2.99], [9.05, 14.68, 3.62], [6.7, 14.71, 3.81], [6.71, 10.88, 4.38], [9.08, 10.94, 4.45], [6.73, 7.11, 5.0], [5.93, 12.97, 5.17], [9.86, 15.12, 5.78], [5.94, 9.2, 5.82], [9.08, 17.21, 6.52], [9.86, 11.36, 6.6], [9.08, 13.47, 7.28], [6.73, 13.41, 7.35], [6.73, 9.62, 8.01], [9.09, 9.66, 8.03], [3.6, 11.74, 8.7], [5.96, 11.71, 8.8], [5.93, 7.95, 9.46], [9.88, 13.89, 9.44], [9.87, 10.1, 10.21], [9.08, 15.96, 10.25], [9.13, 12.25, 10.94], [6.76, 12.12, 11.0], [5.95, 14.23, 11.59], [6.7, 8.36, 11.64], [5.9, 10.41, 12.44], [9.87, 16.38, 12.47], [10.09, 12.81, 13.04], [5.98, 6.71, 13.18], [6.88, 14.64, 13.7], [9.17, 14.76, 14.05], [9.23, 10.98, 14.08], [5.63, 9.79, 14.71], [6.65, 7.73, 15.22], [5.9, 13.47, 15.47], [6.57, 11.34, 16.18], [8.9, 11.27, 16.33], [8.98, 15.09, 16.56], [9.78, 9.24, 17.0], [5.88, 7.18, 17.41], [9.79, 13.08, 17.48], [9.73, 16.79, 18.1], [5.78, 10.93, 18.31], [6.64, 8.82, 18.94], [8.99, 8.81, 19.12], [9.0, 12.63, 19.68], [6.63, 12.57, 19.77], [8.98, 16.39, 20.35], [9.78, 10.54, 20.48], [5.84, 8.4, 21.12], [9.76, 14.31, 21.14], [6.63, 6.31, 21.85], [5.84, 12.16, 21.93], [6.64, 10.05, 22.6], [8.99, 10.11, 22.65], [8.98, 13.89, 23.32], [6.63, 13.86, 23.36], [12.14, 11.8, 24.06], [9.78, 11.81, 24.09], [9.78, 15.58, 24.76], [5.86, 9.63, 24.78], [5.86, 13.43, 25.54], [6.65, 7.56, 25.59], [6.62, 11.29, 26.24], [8.98, 11.4, 26.27], [9.79, 9.29, 26.92], [9.02, 15.18, 26.94], [9.84, 13.1, 27.68], [5.88, 7.15, 27.82], [5.84, 10.84, 28.42], [9.76, 16.78, 28.5], [4.7, -0.76, 13.52]], "top_of_the_easiest_route_A": [[3.54, 4.11, 0.16], [2.74, 6.13, 0.96], [0.42, 6.31, 1.09], [0.44, 2.55, 1.24], [-0.37, 8.4, 1.69], [2.58, 3.0, 29.02], [0.3, 2.9, 29.39], [0.38, 6.83, 29.52], [2.65, 7.54, 29.79], [2.7, 9.84, 30.5], [12.96, 4.11, 0.16], [12.17, 6.13, 0.96], [9.85, 6.31, 1.09], [9.87, 2.55, 1.24], [9.06, 8.4, 1.69], [12.01, 3.0, 29.02], [9.72, 2.9, 29.39], [9.81, 6.83, 29.52], [12.08, 7.54, 29.79], [12.13, 9.84, 30.5], [9.82, 9.99, 0.16], [9.02, 12.01, 0.96], [6.7, 12.19, 1.09], [6.73, 8.43, 1.24], [5.92, 14.28, 1.69], [8.86, 8.88, 29.02], [6.58, 8.78, 29.39], [6.67, 12.71, 29.52], [8.94, 13.42, 29.79], [8.99, 15.72, 30.5], [3.5, 10.38, 2.04], [-0.45, 4.5, 2.21], [-0.32, 0.8, 2.74], [3.64, 6.69, 2.99], [2.76, 8.79, 3.61], [0.41, 8.82, 3.81], [0.41, 4.98, 4.38], [2.78, 5.04, 4.44], [0.43, 1.2, 5.0], [-0.37, 7.07, 5.16], [3.57, 9.21, 5.78], [-0.35, 3.29, 5.81], [2.78, 11.3, 6.52], [3.57, 5.44, 6.6], [2.78, 7.56, 7.26], [0.42, 7.5, 7.33], [0.43, 3.7, 8.0], [2.79, 3.72, 8.0], [-2.72, 5.82, 8.72], [-0.36, 5.8, 8.76], [-0.36, 2.02, 9.44], [3.56, 7.97, 9.43], [3.56, 4.14, 10.17], [2.78, 10.03, 10.28], [2.79, 6.27, 10.84], [0.44, 6.2, 10.93], [-0.34, 8.32, 11.61], [0.41, 2.42, 11.62], [-0.41, 4.5, 12.35], [3.54, 10.41, 12.53], [3.56, 6.73, 13.0], [-0.33, 0.81, 13.19], [0.62, 8.76, 13.7], [2.91, 8.72, 14.12], [2.69, 4.83, 14.01], [0.45, 4.19, 14.47], [0.43, 1.9, 15.18], [-0.38, 7.66, 15.49], [0.54, 5.68, 16.24], [2.91, 5.69, 16.2], [2.7, 9.26, 16.63], [3.52, 3.51, 16.94], [-0.36, 1.39, 17.4], [3.56, 7.33, 17.69], [3.46, 10.98, 18.11], [-0.42, 5.11, 18.28], [0.41, 3.01, 18.94], [2.76, 3.01, 19.08], [2.71, 6.81, 19.81], [0.36, 6.74, 19.8], [2.72, 10.57, 20.37], [3.52, 4.7, 20.5], [-0.41, 2.56, 21.11], [3.5, 8.5, 21.2], [0.37, 0.47, 21.86], [-0.43, 6.32, 21.95], [0.37, 4.21, 22.61], [2.73, 4.25, 22.67], [2.72, 8.06, 23.36], [0.36, 8.02, 23.37], [5.87, 5.94, 24.06], [3.5, 5.96, 24.1], [3.52, 9.74, 24.79], [-0.42, 3.77, 24.78], [-0.42, 7.58, 25.54], [0.38, 1.7, 25.6], [0.35, 5.43, 26.24], [2.71, 5.53, 26.27], [3.51, 3.43, 26.92], [2.74, 9.32, 26.95], [3.56, 7.23, 27.68], [-0.41, 1.27, 27.82], [-0.44, 4.96, 28.42], [3.48, 10.91, 28.52], [12.94, 10.38, 2.04], [8.98, 4.5, 2.21], [9.11, 0.8, 2.74], [13.07, 6.69, 2.99], [12.19, 8.79, 3.62], [9.84, 8.82, 3.81], [9.84, 4.98, 4.37], [12.22, 5.04, 4.45], [9.86, 1.21, 5.0], [9.06, 7.07, 5.16], [13.0, 9.21, 5.79], [9.08, 3.29, 5.81], [12.21, 11.31, 6.51], [13.0, 5.45, 6.61], [12.21, 7.56, 7.28], [9.85, 7.5, 7.33], [9.86, 3.71, 8.0], [12.22, 3.74, 8.03], [6.71, 5.82, 8.73], [9.07, 5.8, 8.76], [9.07, 2.03, 9.44], [13.0, 7.98, 9.45], [13.0, 4.17, 10.22], [12.19, 10.06, 10.25], [12.24, 6.32, 10.91], [9.88, 6.22, 10.94], [9.06, 8.32, 11.59], [9.86, 2.44, 11.61], [9.02, 4.52, 12.35], [12.98, 10.48, 12.48], [13.03, 6.79, 13.09], [9.1, 0.84, 13.18], [9.98, 8.75, 13.69], [12.27, 8.85, 14.06], [12.22, 4.92, 14.19], [9.94, 4.22, 14.46], [9.88, 1.92, 15.17], [9.0, 7.66, 15.5], [9.83, 5.64, 16.28], [12.15, 5.46, 16.43], [12.14, 9.23, 16.57], [12.94, 3.37, 17.04], [9.07, 1.39, 17.37], [13.02, 7.27, 17.54], [12.95, 10.98, 18.04], [8.93, 5.08, 18.32], [9.8, 2.98, 18.96], [12.15, 2.96, 19.16], [12.17, 6.79, 19.71], [9.8, 6.73, 19.78], [12.17, 10.56, 20.31], [12.95, 4.7, 20.5], [9.0, 2.55, 21.13], [12.94, 8.48, 21.13], [9.79, 0.46, 21.85], [9.01, 6.31, 21.94], [9.8, 4.2, 22.61], [12.15, 4.26, 22.67], [12.15, 8.05, 23.32], [9.8, 8.02, 23.36], [15.3, 5.95, 24.07], [12.94, 5.96, 24.09], [12.94, 9.72, 24.77], [9.01, 3.77, 24.78], [9.02, 7.58, 25.54], [9.81, 1.7, 25.59], [9.78, 5.43, 26.24], [12.14, 5.53, 26.27], [12.94, 3.43, 26.92], [12.16, 9.31, 26.94], [12.98, 7.23, 27.68], [9.02, 1.27, 27.82], [8.98, 4.96, 28.42], [12.91, 10.91, 28.51], [9.79, 16.26, 2.04], [5.84, 10.38, 2.2], [5.97, 6.68, 2.73], [9.93, 12.57, 2.99], [9.05, 14.67, 3.62], [6.7, 14.7, 3.81], [6.7, 10.86, 4.36], [9.07, 10.92, 4.44], [6.72, 7.08, 4.99], [5.92, 12.94, 5.14], [9.86, 15.09, 5.79], [5.93, 9.16, 5.8], [9.07, 17.19, 6.52], [9.85, 11.33, 6.6], [9.07, 13.44, 7.28], [6.71, 13.37, 7.31], [6.71, 9.58, 7.98], [9.07, 9.62, 8.02], [3.57, 11.68, 8.74], [5.93, 11.66, 8.74], [5.92, 7.91, 9.43], [9.86, 13.86, 9.45], [9.84, 10.06, 10.2], [9.06, 15.93, 10.25], [9.09, 12.2, 10.9], [6.72, 12.07, 10.91], [5.93, 14.17, 11.55], [6.69, 8.31, 11.61], [5.87, 10.39, 12.35], [9.84, 16.37, 12.48], [9.88, 12.68, 13.08], [5.92, 6.72, 13.18], [6.86, 14.57, 13.64], [9.14, 14.73, 14.05], [9.04, 10.82, 14.18], [6.77, 10.12, 14.47], [6.68, 7.81, 15.18], [5.89, 13.58, 15.5], [6.68, 11.54, 16.29], [9.01, 11.34, 16.43], [9.0, 15.11, 16.56], [9.8, 9.25, 17.02], [5.89, 7.3, 17.41], [9.88, 13.16, 17.53], [9.74, 16.87, 18.07], [5.79, 10.97, 18.33], [6.68, 8.88, 18.97], [9.03, 8.84, 19.15], [9.02, 12.67, 19.7], [6.65, 12.65, 19.74], [9.0, 16.44, 20.33], [9.82, 10.58, 20.48], [5.86, 8.44, 21.13], [9.78, 14.36, 21.14], [6.65, 6.34, 21.85], [5.87, 12.22, 21.91], [6.66, 10.1, 22.6], [9.02, 10.14, 22.65], [9.0, 13.93, 23.33], [6.65, 13.89, 23.37], [12.15, 11.82, 24.06], [9.79, 11.84, 24.09], [9.8, 15.6, 24.77], [5.88, 9.66, 24.77], [5.87, 13.45, 25.54], [6.67, 7.58, 25.58], [6.63, 11.31, 26.24], [8.99, 11.41, 26.27], [9.79, 9.31, 26.92], [9.02, 15.19, 26.94], [9.84, 13.11, 27.68], [5.88, 7.16, 27.81], [5.84, 10.84, 28.42], [9.77, 16.79, 28.51], [3.74, 6.86, 15.37]]}, "run_times": ["search for forms and paths on the learned potential PET-MAD (253 atoms): 7,257 s on 16 vCPUs (AMD EPYC).", "r²SCAN relaxations of forms, paths and saddles in the DFT code, 105 runs (217 to 253 atoms): 64 to 1,140 s each on 16 vCPUs (AMD EPYC, Intel Xeon).", "search for forms and paths on the learned potential PET-MAD, 16 runs (217 to 253 atoms): 3 to 6,508 s each on 8 vCPUs (AMD EPYC, Intel Xeon).", "r²SCAN single point, with a search for lower electronic states, in the DFT code, 12 runs (217 to 253 atoms): 17 to 25 s each on one H200.", "HSE06 stresses of the perfect crystal, for its lattice, in the DFT code (2 atoms): 7 s on 16 vCPUs (AMD EPYC).", "HSE06 single point, with a search for lower electronic states, in the DFT code, 6 runs (216 to 253 atoms): 40 to 52 s each on one H200.", "r²SCAN electronic permittivity of the perfect crystal (2 atoms): 3 s on 16 vCPUs (AMD EPYC).", "DD-PBE0 stresses of the perfect crystal, for its lattice, in the DFT code (2 atoms): 12 s on 16 vCPUs (AMD EPYC).", "DD-PBE0 single point, with a search for lower electronic states, in the DFT code, 6 runs (216 to 253 atoms): 43 to 59 s each on one H200.", "PBEsol stresses of the perfect crystal, for its lattice, in the DFT code (2 atoms): 3 s on 16 vCPUs (AMD EPYC).", "PBEsol single point, with a search for lower electronic states, in the DFT code, 6 runs (216 to 253 atoms): 12 to 18 s each on one H200.", "r²SCAN band edges of the perfect crystal (2 atoms): 3 s on 16 vCPUs (AMD EPYC).", "HSE06 band edges of the perfect crystal (2 atoms): 5 s on 16 vCPUs (AMD EPYC).", "DD-PBE0 band edges of the perfect crystal (2 atoms): 6 s on 16 vCPUs (AMD EPYC).", "PBEsol band edges of the perfect crystal (2 atoms): 3 s on 16 vCPUs (AMD EPYC).", "r²SCAN single point, with a search for lower electronic states, in the DFT code (216 atoms): 17 s on one H100."]}